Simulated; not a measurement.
{"solid": "Pt", "about": "An element, for the thermochemistry of conductors' atomic layer deposition. It was relaxed from a database's structure, with no shaking. No other forms were searched, so this needn't be the lowest or the usual one.", "method": "Plane-wave PAW DFT, with no Hubbard U or spin–orbit coupling. rev-vdW-DF2 made the structures, and the other functionals are single points on those. Each energy had a search for lower electronic states, and is extrapolated to no smearing. optB88-vdW is close kin to rev-vdW-DF2, so their agreement shows little, and RPBE has no dispersion, which leaves layered and molecular crystals strained or unbound. Every functional's thermal terms come from rev-vdW-DF2's harmonic phonons (by phonopy), at a fixed volume, with no electronic, magnetic or configurational entropy. Melting, sublimation and other changes of phase are ignored.", "in_rev-vdW-DF2": {"space_group": "Fm-3m (225)", "volume_in_Å³_an_atom": 15.46, "shortest_distances_in_Å": {"Pt–Pt": 2.796}, "structure": {"cell": {"a_Å": 2.796, "b_Å": 2.796, "c_Å": 2.796, "alpha": 60.0, "beta": 60.0, "gamma": 60.0}, "fractional_positions": "Pt 0.0000 0.0000 0.0000"}, "phonons": {"atoms_in_the_supercell": 64, "highest_in_cm⁻¹_with_no_LO–TO_splitting": 187, "zero_point_energy_in_eV_an_atom": 0.021, "entropy_at_298_K_in_J/K_a_mole_of_formula_units": 41.9}}, "relaxed_in_each_other_functional": {"r²SCAN+rVV10": {"volume_changes_by_percent": -2.2}, "optB88-vdW": {"volume_changes_by_percent": 2.0}, "RPBE": {"volume_changes_by_percent": 2.9}}, "run_times": ["rev-vdW-DF2 relaxation of a crystal (1 atoms): 3 s on 16 vCPUs (AMD EPYC).", "rev-vdW-DF2 single point, with a search for lower electronic states (1 atoms): 6 s on 16 vCPUs (AMD EPYC).", "r²SCAN+rVV10 single point, with a search for lower electronic states (1 atoms): 9 s on 16 vCPUs (AMD EPYC).", "optB88-vdW single point, with a search for lower electronic states (1 atoms): 6 s on 16 vCPUs (AMD EPYC).", "RPBE single point, with a search for lower electronic states (1 atoms): 5 s on 16 vCPUs (AMD EPYC).", "rev-vdW-DF2 forces for phonopy's finite displacements, in the DFT code (64 atoms): 140 s on 16 vCPUs (AMD EPYC).", "r²SCAN+rVV10 relaxation of a crystal (1 atoms): 4 s on 16 vCPUs (AMD EPYC).", "optB88-vdW relaxation of a crystal (1 atoms): 4 s on 16 vCPUs (AMD EPYC).", "RPBE relaxation of a crystal (1 atoms): 4 s on 16 vCPUs (AMD EPYC)."]}